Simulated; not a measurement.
{"series": "Selective deposition: each precursor on a layer of triazole [1,2,4-triazole] on amorphous SiO₂ with 4.1 OH per nm²", "what_changes": "the precursor", "about": "These values are gathered from the members' own records, and the series may have further members that aren't given here. A pair of members is compared in the methods that have both. The methods disagree on it if two put it in opposite orders, each by more than any stated margin, and it's otherwise too close to tell if one is within that margin. Signs are counted likewise. A percentage is null where the mean size is within the margin. Agreement between methods doesn't show that they're right.", "quantities": [{"quantity": "the whole precursor's adsorption energy on the full layer, in eV", "methods_and_checks": ["Plane-wave PAW DFT on slabs in the DFT code. Learned potentials proposed the structures, r²SCAN+rVV10 converged them, and any other method is a single point on those. Energies have no zero-point terms. Each member has the fastest of its searched reactions, by transition-state theory at 250 °C and 10 Pa, so the sort can change along the series. A product can fall back until its by-product leaves, or until a further step uses it up, which is assumed to take a second. An H atom that splits off an arriving molecule on a metal is assumed not to return. The layer is one packing in a small periodic cell, on an ideal slab, and a missing molecule repeats in every cell. A real layer has a range of gaps, and boundaries and dirt, and can spread aside to make room. A co-reactant can also change it, as by hydrolysing a silane's remaining ligands. So these numbers don't say whether a real film grows. No barrier in a layer has been checked against a measurement. Forty cases on layers were searched again, from another seed and with twice the effort. In r²SCAN+rVV10, 76 bound states moved by 0.06 eV on average (5% of the binding), and three were lower by 0.2 to 0.9 eV. 126 reactions' tops moved by 0.15 eV (13% of their mean distance from the gas's level): 12 were lower by 0.2 to 1.3 eV, and 14 higher by 0.2 to 1.0. So the fastest rate at 250 °C moved over a hundredfold on 17 of 75 faces. Both searches share their potentials and their rules for sites, and can miss the same path. These are calculated steps on ideal slabs, and no forecast of whether or where a film grows, even where the methods agree. A rule that we built on such steps called 22 of 50 published cases of selective deposition rightly (44%), where always saying “no selectivity” gets 25."], "members": [{"member": "Hf(NMe₂)₄ [tetrakis(dimethylamido)hafnium]", "r²SCAN+rVV10": -1.06, "rev-vdW-DF2": -0.87, "optB88-vdW": -1.27, "HSE06-D3(BJ)": -0.98, "ωB97M-V": -1.19}, {"member": "HfCl₄ [hafnium tetrachloride]", "r²SCAN+rVV10": -1.59, "rev-vdW-DF2": -1.34, "optB88-vdW": -1.55, "HSE06-D3(BJ)": -1.56, "ωB97M-V": -1.74}, {"member": "HfCp(NMe₂)₃ [(cyclopentadienyl)tris(dimethylamido)hafnium]", "r²SCAN+rVV10": -0.91, "rev-vdW-DF2": -0.78, "optB88-vdW": -1.15, "HSE06-D3(BJ)": -0.89, "ωB97M-V": -1.03}, {"member": "MoCl₅ [molybdenum pentachloride]", "r²SCAN+rVV10": -1.51, "rev-vdW-DF2": -1.34, "optB88-vdW": -1.56, "HSE06-D3(BJ)": -1.52}, {"member": "MoO₂Cl₂ [dichlorodioxomolybdenum]", "r²SCAN+rVV10": -1.09, "rev-vdW-DF2": -0.96, "optB88-vdW": -1.1, "HSE06-D3(BJ)": -1.15, "ωB97M-V": -1.06}, {"member": "Ru(tmm)(CO)₃ [tricarbonyl(trimethylenemethane)ruthenium]", "r²SCAN+rVV10": -0.6, "rev-vdW-DF2": -0.51, "optB88-vdW": -0.77, "HSE06-D3(BJ)": -0.61, "ωB97M-V": -0.64}, {"member": "RuO₄ [ruthenium tetroxide]", "r²SCAN+rVV10": -0.54, "rev-vdW-DF2": -0.37, "optB88-vdW": -0.53, "HSE06-D3(BJ)": -0.51}]}, {"quantity": "the energy of the fastest reaction's top on the full layer, from the reactants, in eV", "methods_and_checks": ["Plane-wave PAW DFT on slabs in the DFT code. Learned potentials proposed the structures, r²SCAN+rVV10 converged them, and any other method is a single point on those. Energies have no zero-point terms. Each member has the fastest of its searched reactions, by transition-state theory at 250 °C and 10 Pa, so the sort can change along the series. A product can fall back until its by-product leaves, or until a further step uses it up, which is assumed to take a second. An H atom that splits off an arriving molecule on a metal is assumed not to return. The layer is one packing in a small periodic cell, on an ideal slab, and a missing molecule repeats in every cell. A real layer has a range of gaps, and boundaries and dirt, and can spread aside to make room. A co-reactant can also change it, as by hydrolysing a silane's remaining ligands. So these numbers don't say whether a real film grows. No barrier in a layer has been checked against a measurement. Forty cases on layers were searched again, from another seed and with twice the effort. In r²SCAN+rVV10, 76 bound states moved by 0.06 eV on average (5% of the binding), and three were lower by 0.2 to 0.9 eV. 126 reactions' tops moved by 0.15 eV (13% of their mean distance from the gas's level): 12 were lower by 0.2 to 1.3 eV, and 14 higher by 0.2 to 1.0. So the fastest rate at 250 °C moved over a hundredfold on 17 of 75 faces. Both searches share their potentials and their rules for sites, and can miss the same path. These are calculated steps on ideal slabs, and no forecast of whether or where a film grows, even where the methods agree. A rule that we built on such steps called 22 of 50 published cases of selective deposition rightly (44%), where always saying “no selectivity” gets 25."], "members": [{"member": "Hf(NMe₂)₄ [tetrakis(dimethylamido)hafnium]", "note": "O–H* + Hf(NMe₂)₄ → O–Hf(NMe₂)₃* + HNMe₂, where the product has changes beyond this equation (1 C–N bond formed with an inhibitor's C). Somewhere on its path other bonds changed too, or an inhibitor was pushed up.", "r²SCAN+rVV10": -0.13, "rev-vdW-DF2": 0.16, "optB88-vdW": -0.2, "HSE06-D3(BJ)": 0.04, "ωB97M-V": -0.36}, {"member": "HfCl₄ [hafnium tetrachloride]", "note": "[C₂H₂N₃]* + HfCl₄ → Cl* + [C₂H₂N₃]HfCl₃, where the inhibitor's group is in square brackets.", "r²SCAN+rVV10": 0.31, "rev-vdW-DF2": 0.42, "optB88-vdW": 0.13, "HSE06-D3(BJ)": 0.24, "ωB97M-V": 0.18}, {"member": "HfCp(NMe₂)₃ [(cyclopentadienyl)tris(dimethylamido)hafnium]", "note": "[C₂H₂N₃]* + HfCp(NMe₂)₃ → NMe₂* + [C₂H₂N₃]Hf(C₅H₅)(NMe₂)₂, where the inhibitor's group is in square brackets. Somewhere on its path other bonds changed too, or an inhibitor was pushed up.", "r²SCAN+rVV10": -0.58, "rev-vdW-DF2": -0.41, "optB88-vdW": -0.81, "HSE06-D3(BJ)": -0.49, "ωB97M-V": -0.77}, {"member": "MoCl₅ [molybdenum pentachloride]", "note": "[C₂H₂N₃]* + MoCl₅ → Cl* + [C₂H₂N₃]MoCl₄, where the inhibitor's group is in square brackets.", "r²SCAN+rVV10": -0.18, "rev-vdW-DF2": -0.12, "optB88-vdW": -0.37, "HSE06-D3(BJ)": -0.27}, {"member": "MoO₂Cl₂ [dichlorodioxomolybdenum]", "note": "[C₂H₂N₃]* + MoO₂Cl₂ → Cl* + [C₂H₂N₃]MoO₂Cl, where the inhibitor's group is in square brackets. Its top is a constrained structure, and no saddle.", "r²SCAN+rVV10": 0.68, "rev-vdW-DF2": 0.75, "optB88-vdW": 0.58, "HSE06-D3(BJ)": 0.6, "ωB97M-V": 0.68}, {"member": "Ru(tmm)(CO)₃ [tricarbonyl(trimethylenemethane)ruthenium]", "note": "[C₂H₂N₃]* + Ru(tmm)(CO)₃ → [C₂H₂N₃]Ru(tmm)(CO)₂* + CO, where the inhibitor's group is in square brackets.", "r²SCAN+rVV10": 1.26, "rev-vdW-DF2": 1.27, "optB88-vdW": 1.05, "HSE06-D3(BJ)": 1.32, "ωB97M-V": 1.17}, {"member": "RuO₄ [ruthenium tetroxide]", "note": "[C₂HN₃]H* + RuO₄ → [C₂HN₃]ORuO₂(OH)*, where the inhibitor's group is in square brackets.", "r²SCAN+rVV10": 0.64, "rev-vdW-DF2": 0.69, "optB88-vdW": 0.59, "HSE06-D3(BJ)": 0.64}]}, {"quantity": "the whole precursor's adsorption energy on the layer with one molecule missing, in eV", "methods_and_checks": ["Plane-wave PAW DFT on slabs in the DFT code. Learned potentials proposed the structures, r²SCAN+rVV10 converged them, and any other method is a single point on those. Energies have no zero-point terms. Each member has the fastest of its searched reactions, by transition-state theory at 250 °C and 10 Pa, so the sort can change along the series. A product can fall back until its by-product leaves, or until a further step uses it up, which is assumed to take a second. An H atom that splits off an arriving molecule on a metal is assumed not to return. The layer is one packing in a small periodic cell, on an ideal slab, and a missing molecule repeats in every cell. A real layer has a range of gaps, and boundaries and dirt, and can spread aside to make room. A co-reactant can also change it, as by hydrolysing a silane's remaining ligands. So these numbers don't say whether a real film grows. No barrier in a layer has been checked against a measurement. Forty cases on layers were searched again, from another seed and with twice the effort. In r²SCAN+rVV10, 76 bound states moved by 0.06 eV on average (5% of the binding), and three were lower by 0.2 to 0.9 eV. 126 reactions' tops moved by 0.15 eV (13% of their mean distance from the gas's level): 12 were lower by 0.2 to 1.3 eV, and 14 higher by 0.2 to 1.0. So the fastest rate at 250 °C moved over a hundredfold on 17 of 75 faces. Both searches share their potentials and their rules for sites, and can miss the same path. These are calculated steps on ideal slabs, and no forecast of whether or where a film grows, even where the methods agree. A rule that we built on such steps called 22 of 50 published cases of selective deposition rightly (44%), where always saying “no selectivity” gets 25."], "members": [{"member": "Hf(NMe₂)₄ [tetrakis(dimethylamido)hafnium]", "r²SCAN+rVV10": -1.2, "rev-vdW-DF2": -0.96, "optB88-vdW": -1.33, "HSE06-D3(BJ)": -1.06, "ωB97M-V": -1.3}, {"member": "HfCl₄ [hafnium tetrachloride]", "r²SCAN+rVV10": -1.69, "rev-vdW-DF2": -1.46, "optB88-vdW": -1.65, "HSE06-D3(BJ)": -1.71, "ωB97M-V": -1.81}, {"member": "HfCp(NMe₂)₃ [(cyclopentadienyl)tris(dimethylamido)hafnium]", "r²SCAN+rVV10": -0.93, "rev-vdW-DF2": -0.86, "optB88-vdW": -1.18, "HSE06-D3(BJ)": -0.98, "ωB97M-V": -1.04}, {"member": "MoCl₅ [molybdenum pentachloride]", "r²SCAN+rVV10": -1.55, "rev-vdW-DF2": -1.43, "optB88-vdW": -1.63, "HSE06-D3(BJ)": -1.62}, {"member": "MoO₂Cl₂ [dichlorodioxomolybdenum]", "r²SCAN+rVV10": -1.09, "rev-vdW-DF2": -0.92, "optB88-vdW": -1.09, "HSE06-D3(BJ)": -1.1, "ωB97M-V": -1.15}, {"member": "Ru(tmm)(CO)₃ [tricarbonyl(trimethylenemethane)ruthenium]", "r²SCAN+rVV10": -0.66, "rev-vdW-DF2": -0.61, "optB88-vdW": -0.85, "HSE06-D3(BJ)": -0.7, "ωB97M-V": -0.7}, {"member": "RuO₄ [ruthenium tetroxide]", "r²SCAN+rVV10": -0.54, "rev-vdW-DF2": -0.4, "optB88-vdW": -0.57, "HSE06-D3(BJ)": -0.55}]}, {"quantity": "the energy of the fastest reaction's top on the layer with one molecule missing, from the reactants, in eV", "methods_and_checks": ["Plane-wave PAW DFT on slabs in the DFT code. Learned potentials proposed the structures, r²SCAN+rVV10 converged them, and any other method is a single point on those. Energies have no zero-point terms. Each member has the fastest of its searched reactions, by transition-state theory at 250 °C and 10 Pa, so the sort can change along the series. A product can fall back until its by-product leaves, or until a further step uses it up, which is assumed to take a second. An H atom that splits off an arriving molecule on a metal is assumed not to return. The layer is one packing in a small periodic cell, on an ideal slab, and a missing molecule repeats in every cell. A real layer has a range of gaps, and boundaries and dirt, and can spread aside to make room. A co-reactant can also change it, as by hydrolysing a silane's remaining ligands. So these numbers don't say whether a real film grows. No barrier in a layer has been checked against a measurement. Forty cases on layers were searched again, from another seed and with twice the effort. In r²SCAN+rVV10, 76 bound states moved by 0.06 eV on average (5% of the binding), and three were lower by 0.2 to 0.9 eV. 126 reactions' tops moved by 0.15 eV (13% of their mean distance from the gas's level): 12 were lower by 0.2 to 1.3 eV, and 14 higher by 0.2 to 1.0. So the fastest rate at 250 °C moved over a hundredfold on 17 of 75 faces. Both searches share their potentials and their rules for sites, and can miss the same path. These are calculated steps on ideal slabs, and no forecast of whether or where a film grows, even where the methods agree. A rule that we built on such steps called 22 of 50 published cases of selective deposition rightly (44%), where always saying “no selectivity” gets 25."], "members": [{"member": "Hf(NMe₂)₄ [tetrakis(dimethylamido)hafnium]", "note": "O–H* + Hf(NMe₂)₄ → O–Hf(NMe₂)₃* + HNMe₂. Its top is a constrained structure, and no saddle.", "r²SCAN+rVV10": -1.42, "rev-vdW-DF2": -1.25, "optB88-vdW": -1.69, "HSE06-D3(BJ)": -1.34, "ωB97M-V": -1.56}, {"member": "HfCl₄ [hafnium tetrachloride]", "note": "O–H* + HfCl₄ → O–HfCl₃* + HCl.", "r²SCAN+rVV10": -0.96, "optB88-vdW": -0.92, "HSE06-D3(BJ)": -1.0, "ωB97M-V": -1.03}, {"member": "HfCp(NMe₂)₃ [(cyclopentadienyl)tris(dimethylamido)hafnium]", "note": "O–H* + HfCp(NMe₂)₃ → O–Hf(C₅H₅)(NMe₂)₂* + HNMe₂. Its top is a constrained structure, and no saddle.", "r²SCAN+rVV10": -0.58, "rev-vdW-DF2": -0.35, "optB88-vdW": -0.81, "HSE06-D3(BJ)": -0.47, "ωB97M-V": -0.83}, {"member": "MoO₂Cl₂ [dichlorodioxomolybdenum]", "note": "O–H* + MoO₂Cl₂ → O–MoO₂Cl* + HCl.", "r²SCAN+rVV10": -0.18, "rev-vdW-DF2": -0.03, "optB88-vdW": -0.22, "HSE06-D3(BJ)": -0.19, "ωB97M-V": -0.13}, {"member": "Ru(tmm)(CO)₃ [tricarbonyl(trimethylenemethane)ruthenium]", "note": "O–H* + Ru(tmm)(CO)₃ → O–Ru(CO)₃(tmm·H)*.", "r²SCAN+rVV10": 0.88, "rev-vdW-DF2": 0.95, "optB88-vdW": 0.58, "HSE06-D3(BJ)": 0.97, "ωB97M-V": 0.84}, {"member": "RuO₄ [ruthenium tetroxide]", "note": "[C₂HN₃]H* + RuO₄ → [C₂HN₃]ORuO₂(OH)*, where the inhibitor's group is in square brackets. Its top is a constrained structure, and no saddle.", "r²SCAN+rVV10": 0.55, "rev-vdW-DF2": 0.62, "optB88-vdW": 0.52, "HSE06-D3(BJ)": 0.34}]}]}